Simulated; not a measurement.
{"formula": "GdSc3(BO3)4", "space_group": "P-1", "property": "effective masses", "method": {"name": "r²SCAN without spin–orbit coupling or phonons, as the bare bands' conductivity masses, averaged over each edge's carriers at 300 K", "program": "The DFT code and BoltzTraP2 26.3.1", "known_error": "We have no test on magnets, whose masses depend strongly on the functional."}, "notes": ["A carrier's mass is the harmonic mean over directions.", "The distance to the next band is the least at one k-point, among the states within 0.1 eV of the edge.", "A density-of-states mass is that of one band with both spins which would hold as many carriers.", "Spin–orbit coupling on its heavy atoms can change the masses markedly.", "The moments are held in their order, which a real crystal may have lost at 300 K. Another order, even of nearly the same energy, can halve or double a heavy mass.", "The calculated cell is nearly 2 copies of a smaller one. That folds the bands, so the next band can be the same one, brought from another wavevector.", "The remaining notes are on the crystal's structure and ground state.", "The gap in r²SCAN is typically 20 to 30% too narrow, by our tests.", "r²SCAN can choose the wrong magnetic order, or give one to a crystal that really has none."], "caution": "Some of these results are doubtful; see the notes after them.", "values": {"electron_mass_mₑ": 2.2, "electron_masses_by_direction_mₑ": {"at 24° from [11−1]": 1.9, "at 12° from [101]": 2.2, "at 25° from [1−1−1]": 2.4}, "electron_density_of_states_mass_mₑ": 1.5, "effective_density_of_conduction_states_at_300_K_per_cm3": 4.7e+19, "distance_to_the_next_conduction_band_of_its_spin_eV": 0.07, "distance_to_the_conduction_bottom_of_the_other_spin_eV": 0.03, "hole_mass_mₑ": 2.1, "hole_masses_by_direction_mₑ": {"at 12° from [011]": 1.5, "at 12° from the normal to the bc plane": 2.2, "at 11° from [01−1]": 3.2}, "hole_density_of_states_mass_mₑ": 2.5, "effective_density_of_valence_states_at_300_K_per_cm3": 9.7e+19, "distance_to_the_next_valence_band_of_its_spin_eV": 0.0, "distance_to_the_valence_top_of_the_other_spin_eV": 0.1}, "structure": {"cell": {"a": 4.824, "b": 5.928, "c": 7.684, "alpha": 105.29, "beta": 90.21, "gamma": 90.07}, "sites": [["Gd", "1a", 0, 0, 0], ["Sc", "1b", 0, 0, 0.5], ["Sc", "1e", 0.5, 0.5, 0], ["Sc", "1h", 0.5, 0.5, 0.5], ["B", "2i", 0.0029, 0.4916, 0.7451], ["B", "2i", 0.4966, 0.9959, 0.2608], ["O", "2i", 0.1433, 0.3531, 0.5996], ["O", "2i", 0.1528, 0.6216, 0.8901], ["O", "2i", 0.2127, 0.9959, 0.2674], ["O", "2i", 0.2835, 0.494, 0.2513], ["O", "2i", 0.3502, 0.8531, 0.6067], ["O", "2i", 0.377, 0.152, 0.8857]], "relaxed_in": "r²SCAN", "starting_structure": "a guess, made by putting other elements into another crystal's structure, and relaxing or resizing it with learned potentials"}, "ground_state": {"method": "r²SCAN", "program": "dft", "energy_above_hull_meV_per_atom": 19, "magnetic_order": "ferromagnetic", "kind_of_order_is_decided_in_this_method": false}, "notes_on_the_results": {"notes": ["The conduction bottom may be gadolinium's empty 4f level, as it chiefly was in 13 of the 29 crystals with Gd and a gap over 4 eV whose edges we analysed. The electrons' masses then depend strongly on where that level falls, and in one repeat a second code's was nearly three times as heavy.", "The remaining notes are on the crystal's structure and ground state.", "Another structure of this formula, one built by analogy with a form of CeSc₃B₄O₁₂, in space group R32, lies 11 meV per atom below the crystal.", "The magnetic order is undecided, since the lowest states are too close to rank with confidence.", "The gap depends on the order: in r²SCAN and on the same k-points, another state, with opposed spins and no net moment, has a gap that is 0.07 eV wider."]}, "run_times": {"this_property": ["r²SCAN single point with band energies, 5 runs (20 atoms, 192 k-points, spin-polarised): from 45 s (bands at 141 k-points) to 91 s (bands at 320 k-points) on 16 vCPUs (Intel Xeon), summing to 4.8 min.", "BoltzTraP2, band interpolation and Boltzmann transport (20 atoms, 22 bands, 667 irreducible k-points): 18 s on 4 vCPUs (Intel Xeon).", "Together these used 79 vCPU-minutes."]}}